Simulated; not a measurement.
{"formula": "Mg3Rh2Ga7", "space_group": "C2/c", "property": "plasma frequency and Fermi velocity", "method": {"name": "r²SCAN", "program": "The DFT code and BoltzTraP2 26.3.1", "known_error": "In our tests on 28 metals, its plasma frequencies missed the measured ones by 13% in the median and were mostly too high, most of all in the magnets Fe and FeSn, at 1.7 and 2.6 times the measured."}, "notes": ["BoltzTraP2 interpolated the bands from 2858 irreducible k-points. The sums over the Fermi surface are at 300 K, without spin–orbit coupling. The plasma frequency is Drude's, unscreened. All electrons are taken to have one mean free path λ, which isn't calculated. Correlations that make electrons heavier are left out."], "values": {"plasma_frequency_eV": 3.5, "rms_fermi_velocity_1e5_m_per_s": 5.2, "resistivity_times_mean_free_path_1e-16_ohm_m2": 22.3, "lowest_plasma_frequency_eV": 2.42, "highest_plasma_frequency_eV": 4.18, "resistivity_times_mean_free_path_along_best_axis_1e-16_ohm_m2": 16.7, "resistivity_times_mean_free_path_along_worst_axis_1e-16_ohm_m2": 41.0}, "structure": {"cell": {"a": 9.19, "b": 9.449, "c": 9.573, "beta": 93.3}, "sites": [["Mg", "4e", 0, 0.1407, 0.25], ["Mg", "8f", 0.1877, 0.4455, 0.3054], ["Rh", "8f", 0.2453, 0.2759, 0.8511], ["Ga", "4e", 0, 0.7774, 0.25], ["Ga", "8f", 0.059, 0.3714, 0.0173], ["Ga", "8f", 0.122, 0.0612, 0.9731], ["Ga", "8f", 0.2208, 0.3359, 0.5964]], "relaxed_in": "r²SCAN", "starting_structure": "a guess, made by putting other elements into another crystal's structure, and relaxing or resizing it with learned potentials"}, "ground_state": {"method": "r²SCAN", "program": "dft", "energy_above_hull_meV_per_atom": 0, "magnetic_order": "none"}, "notes_on_the_results": {"notes": ["The plasma frequency is 4.18 eV along a, 3.67 along b and 2.42 normal to the ab plane, with a root mean square of 3.50. On their own k-mesh, these sums have 0.30 states per eV and atom at the Fermi level.", "The resistivity times λ is 16.7 × 10⁻¹⁶ Ω m² along a, 19.9 along b and 41.0 normal to the ab plane, with a harmonic mean of 22.3."]}, "run_times": {"this_property": ["r²SCAN single point with band energies, 11 runs (24 atoms, 108 k-points): from 20 s (bands at 57 k-points) to 2.7 min (bands at 953 k-points) on 16 vCPUs, summing to 16 min.", "BoltzTraP2, band interpolation and Boltzmann transport, 5 runs (24 atoms): from 3 s (7 bands, 57 irreducible k-points) to 58 s (8 bands, 2,858 irreducible k-points) on 4 vCPUs (AMD EPYC), summing to 76 s.", "Together these used 4.5 vCPU-hours."]}}